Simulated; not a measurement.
{"formula": "La5Y11O24", "space_group": "P1", "property": "dielectric response", "method": {"name": "r²SCAN perturbation theory, at 0 K", "program": "dft", "known_error": "In our tests against measurements, in r²SCAN, electronic permittivities of main-group and closed-shell compounds were typically 4% too high (65 crystals), and static ones under 20 were 4% off (85, mostly measured at room temperature)."}, "notes": ["The indices and the reflectance, at normal incidence, hold well below the gap and above the vibrations, and the polarisability is by Clausius and Mossotti's relation. A single permittivity is a mean over directions, and the single index and the reflectance follow from the mean electronic permittivity. The principal indices are listed lowest first, and the birefringence is their spread.", "Tensors have x along a and y in the plane of a and b, and a Born tensor is that of the atom at its site's listed position, with a row for each direction of the field. An element's sites are numbered in the structure's order.", "The listed frequencies are harmonic, at Γ and transverse, with each degenerate set given once. Stability away from Γ wasn't calculated.", "The static permittivity is for a cell that keeps its shape, so it leaves out any part from a piezoelectric strain.", "The remaining notes are on the crystal's structure and ground state.", "The gap in r²SCAN is typically 20 to 30% too narrow, by our tests."], "structure": {"cell": {"a": 9.34, "b": 9.418, "c": 9.416, "alpha": 109.76, "beta": 109.26, "gamma": 109.17}, "sites": [["La", "1a", 0, 0, 0], ["La", "1a", 0.0267, 0.2216, 0.7461], ["La", "1a", 0.2238, 0.6963, 0.9716], ["La", "1a", 0.2813, 0.2559, 0.4734], ["La", "1a", 0.7163, 0.193, 0.9737], ["Y", "1a", 0.2466, 0.9683, 0.7136], ["Y", "1a", 0.2578, 0.4791, 0.2258], ["Y", "1a", 0.4637, 0.7229, 0.6826], ["Y", "1a", 0.498, 0.9391, 0.438], ["Y", "1a", 0.5018, 0.4409, 0.9419], ["Y", "1a", 0.5405, 0.2291, 0.2623], ["Y", "1a", 0.7435, 0.9661, 0.2191], ["Y", "1a", 0.7478, 0.4769, 0.7197], ["Y", "1a", 0.7767, 0.7494, 0.4628], ["Y", "1a", 0.9619, 0.718, 0.1874], ["Y", "1a", 0.9979, 0.5101, 0.5001], ["O", "1a", 0.0044, 0.9486, 0.7365], ["O", "1a", 0.0089, 0.9915, 0.2624], ["O", "1a", 0.0153, 0.731, 0.445], ["O", "1a", 0.2076, 0.4737, 0.4468], ["O", "1a", 0.2206, 0.716, 0.24], ["O", "1a", 0.2526, 0.2018, 0.6923], ["O", "1a", 0.2576, 0.7458, 0.7498], ["O", "1a", 0.293, 0.244, 0.217], ["O", "1a", 0.3012, 0.4862, 0.0012], ["O", "1a", 0.4726, 0.2109, 0.9951], ["O", "1a", 0.4789, 0.9753, 0.6788], ["O", "1a", 0.4868, 0.954, 0.1903], ["O", "1a", 0.5214, 0.7032, 0.4614], ["O", "1a", 0.5223, 0.5224, 0.7377], ["O", "1a", 0.5262, 0.2072, 0.4994], ["O", "1a", 0.7048, 0.6982, 0.1875], ["O", "1a", 0.7056, 0.9229, 0.9499], ["O", "1a", 0.7379, 0.5071, 0.4815], ["O", "1a", 0.7554, 0.4473, 0.956], ["O", "1a", 0.7687, 0.9986, 0.479], ["O", "1a", 0.7958, 0.242, 0.266], ["O", "1a", 0.9727, 0.4365, 0.6996], ["O", "1a", 0.9785, 0.7316, 0.9509], ["O", "1a", 0.9931, 0.2555, 0.9932]], "relaxed_in": "r²SCAN", "starting_structure": "a guess, made by putting other elements into another crystal's structure, and relaxing or resizing it with learned potentials"}, "values": {"static_permittivity": 14.4, "electronic_permittivity": 3.85, "ionic_permittivity": 10.6, "refractive_index": 1.96, "principal_refractive_indices": [1.96, 1.964, 1.966], "birefringence": 0.006, "reflectance_below_the_gap": 0.106, "electronic_polarisability_Å3_per_formula_unit": 74.4, "static_permittivity_tensor": [[14.3, 0.1, 0.1], [0.1, 14.6, 0], [0.1, 0, 14.4]], "electronic_permittivity_tensor": [[3.85, 0.01, -0.01], [0.01, 3.86, 0], [-0.01, 0, 3.85]], "born_charges_e": [{"site": "La1", "mean": 3.97, "tensor": [[3.62, 0.02, -0.22], [0.03, 4.46, -0.21], [-0.18, -0.18, 3.82]]}, {"site": "La2", "mean": 3.98, "tensor": [[3.73, -0.21, 0.04], [-0.14, 4.14, 0.27], [0.06, 0.3, 4.06]]}, {"site": "La3", "mean": 3.96, "tensor": [[3.72, 0.13, 0.19], [0.07, 3.76, -0.09], [0.14, -0.09, 4.4]]}, {"site": "La4", "mean": 3.93, "tensor": [[3.58, 0.19, 0.11], [0.14, 3.78, -0.19], [0.12, -0.16, 4.44]]}, {"site": "La5", "mean": 3.93, "tensor": [[4.27, -0.29, 0.16], [-0.26, 4.03, -0.1], [0.15, -0.14, 3.5]]}, {"site": "Y1", "mean": 3.8, "tensor": [[4.13, -0.22, 0.38], [-0.3, 4.05, 0.51], [0.28, 0.49, 3.22]]}, {"site": "Y2", "mean": 3.77, "tensor": [[2.84, 0.03, -0.01], [0.03, 4.18, 0.04], [-0.02, -0.03, 4.27]]}, {"site": "Y3", "mean": 3.61, "tensor": [[3.36, -0.18, 0], [-0.12, 3.76, 0.32], [-0.06, 0.35, 3.7]]}, {"site": "Y4", "mean": 3.62, "tensor": [[3.39, 0.15, -0.19], [0.16, 3.99, -0.21], [-0.13, -0.22, 3.47]]}, {"site": "Y5", "mean": 3.63, "tensor": [[3.94, 0.24, 0.18], [0.22, 3.45, 0.26], [0.15, 0.21, 3.51]]}, {"site": "Y6", "mean": 3.61, "tensor": [[3.87, 0.01, -0.32], [-0.04, 3.34, -0.04], [-0.31, -0.05, 3.63]]}, {"site": "Y7", "mean": 3.79, "tensor": [[4.12, -0.28, -0.4], [-0.14, 3.91, -0.54], [-0.41, -0.54, 3.35]]}, {"site": "Y8", "mean": 3.8, "tensor": [[4.06, 0.48, -0.04], [0.45, 3.03, 0.08], [0.08, 0.08, 4.3]]}, {"site": "Y9", "mean": 3.62, "tensor": [[3.83, -0.27, 0.11], [-0.28, 3.67, -0.11], [0.15, -0.09, 3.35]]}, {"site": "Y10", "mean": 3.63, "tensor": [[3.82, 0.07, -0.27], [0.03, 3.36, -0.09], [-0.3, -0.13, 3.69]]}, {"site": "Y11", "mean": 3.62, "tensor": [[3.84, 0.3, 0.15], [0.33, 3.57, 0.18], [0.14, 0.2, 3.46]]}, {"site": "O1", "mean": -2.55, "tensor": [[-2.48, -0.05, 0.3], [-0.02, -2.27, 0.11], [0.28, 0.04, -2.89]]}, {"site": "O2", "mean": -2.53, "tensor": [[-2.49, -0.24, -0.16], [-0.21, -2.67, -0.23], [-0.13, -0.31, -2.45]]}, {"site": "O3", "mean": -2.45, "tensor": [[-2.2, -0.02, -0.02], [0.04, -2.46, 0.26], [-0.09, 0.3, -2.69]]}, {"site": "O4", "mean": -2.48, "tensor": [[-2.75, 0.18, 0.24], [0.1, -2.35, 0.02], [0.2, 0.01, -2.35]]}, {"site": "O5", "mean": -2.46, "tensor": [[-2.7, 0.05, -0.27], [0.07, -2.31, 0.03], [-0.15, 0.05, -2.36]]}, {"site": "O6", "mean": -2.6, "tensor": [[-2.63, -0.17, 0.21], [-0.21, -2.73, 0.29], [0.25, 0.31, -2.43]]}, {"site": "O7", "mean": -2.52, "tensor": [[-2.46, -0.18, 0.2], [-0.21, -2.69, 0.28], [0.28, 0.3, -2.41]]}, {"site": "O8", "mean": -2.53, "tensor": [[-2.78, 0.07, -0.23], [0.07, -2.33, 0.04], [-0.14, 0.06, -2.49]]}, {"site": "O9", "mean": -2.54, "tensor": [[-2.82, 0.23, 0.22], [0.16, -2.44, 0], [0.17, 0.01, -2.37]]}, {"site": "O10", "mean": -2.46, "tensor": [[-2.43, -0.01, 0], [0.08, -2.34, 0.25], [-0.05, 0.29, -2.61]]}, {"site": "O11", "mean": -2.49, "tensor": [[-2.48, -0.03, 0.25], [-0.08, -2.21, 0.07], [0.24, 0, -2.79]]}, {"site": "O12", "mean": -2.53, "tensor": [[-2.48, -0.24, -0.18], [-0.22, -2.66, -0.35], [-0.19, -0.39, -2.44]]}, {"site": "O13", "mean": -2.44, "tensor": [[-2.72, -0.31, 0.07], [-0.21, -2.29, -0.03], [0.01, -0.05, -2.3]]}, {"site": "O14", "mean": -2.46, "tensor": [[-2.37, 0.19, -0.15], [0.2, -2.63, 0.17], [-0.13, 0.05, -2.39]]}, {"site": "O15", "mean": -2.48, "tensor": [[-2.47, 0.18, 0.05], [0.27, -2.63, -0.27], [0.04, -0.2, -2.36]]}, {"site": "O16", "mean": -2.45, "tensor": [[-2.21, 0.02, -0.03], [0.06, -2.42, -0.27], [0.07, -0.23, -2.73]]}, {"site": "O17", "mean": -2.53, "tensor": [[-2.53, 0.03, -0.22], [-0.05, -2.35, -0.06], [-0.26, 0, -2.72]]}, {"site": "O18", "mean": -2.44, "tensor": [[-2.2, -0.02, 0.04], [-0.11, -2.87, -0.05], [0.02, -0.01, -2.27]]}, {"site": "O19", "mean": -2.51, "tensor": [[-2.24, -0.04, 0.03], [-0.07, -3.02, -0.02], [0.01, 0.04, -2.29]]}, {"site": "O20", "mean": -2.53, "tensor": [[-2.49, -0.09, -0.27], [-0.14, -2.24, -0.06], [-0.33, -0.05, -2.86]]}, {"site": "O21", "mean": -2.49, "tensor": [[-2.23, 0.02, 0.01], [0.05, -2.47, -0.25], [0.08, -0.24, -2.76]]}, {"site": "O22", "mean": -2.55, "tensor": [[-2.47, 0.27, -0.1], [0.25, -2.8, 0.27], [-0.12, 0.21, -2.39]]}, {"site": "O23", "mean": -2.61, "tensor": [[-2.63, 0.31, 0.04], [0.33, -2.84, -0.3], [0.04, -0.26, -2.36]]}, {"site": "O24", "mean": -2.61, "tensor": [[-2.9, -0.32, 0.08], [-0.29, -2.47, 0.03], [0.03, 0.05, -2.47]]}], "infrared_active_frequencies_cm-1": [92, 94, 97, 101, 104, 106, 108, 113, 117, 119, 123, 125, 133, 135, 141, 144, 147, 148, 150, 152, 154, 159, 163, 166, 169, 171, 174, 179, 184, 187, 196, 202, 205, 209, 212, 213, 217, 220, 222, 225, 228, 229, 253, 258, 267, 268, 271, 274, 280, 281, 283, 287, 288, 291, 292, 294, 298, 299, 302, 304, 305, 308, 309, 312, 315, 318, 319, 321, 322, 323, 326, 327, 328, 334, 337, 341, 343, 347, 348, 355, 358, 361, 363, 370, 374, 377, 382, 385, 394, 397, 402, 403, 408, 412, 417, 420, 423, 428, 435, 440, 447, 454, 495, 501, 504, 513, 532, 533, 536, 537, 545, 549, 559, 562, 566, 569, 571], "permittivity_that_each_adds": [0.0, 0.0, 0.01, 0.01, 0.01, 0.01, 0.0, 0.0, 0.01, 0.0, 0.0, 0.02, 0.04, 0.03, 0.07, 0.03, 0.0, 0.03, 0.0, 0.0, 0.01, 0.0, 0.04, 0.02, 0.01, 0.01, 0.04, 0.02, 0.0, 0.01, 0.07, 0.08, 0.02, 0.06, 0.04, 0.04, 0.01, 0.01, 0.04, 0.04, 0.0, 0.05, 0.18, 1.04, 0.3, 0.13, 0.1, 0.47, 1.0, 0.67, 0.15, 0.36, 0.06, 0.32, 0.07, 0.04, 0.14, 0.04, 0.29, 0.4, 0.02, 0.07, 0.18, 0.25, 0.18, 0.37, 0.17, 0.09, 0.17, 0.19, 0.29, 0.45, 0.06, 0.64, 0.1, 0.09, 0.15, 0.07, 0.03, 0.02, 0.01, 0.01, 0.01, 0.01, 0.03, 0.06, 0.0, 0.01, 0.02, 0.0, 0.0, 0.0, 0.0, 0.0, 0.0, 0.03, 0.01, 0.01, 0.0, 0.0, 0.0, 0.0, 0.0, 0.0, 0.0, 0.0, 0.03, 0.02, 0.0, 0.02, 0.0, 0.0, 0.0, 0.0, 0.0, 0.0, 0.0], "other_optical_frequencies_cm-1": [], "highest_polar_longitudinal_frequency_cm-1": 595}, "ground_state": {"method": "r²SCAN", "program": "dft", "energy_above_hull_meV_per_atom": 24, "magnetic_order": "none"}, "notes_on_the_results": {"notes": ["Of the 10.6 that the ions add to the mean permittivity, 1.04 comes from the vibration at 258 cm⁻¹ (kinetic energy 69% O and 23% Y) and 1.00 from that at 280 cm⁻¹ (73% O and 23% Y). The lowest vibration that adds 0.1 or more is at 253 cm⁻¹ (81% O and 16% Y), and adds 0.18. The polar vibrations' mean frequency, weighted by what each adds and taken over inverse squares, is 276 cm⁻¹. That leaves out those under 133 cm⁻¹, which together add only 0.08.", "The lowest optical vibration's kinetic energy is 73% La and 21% Y, and the highest one's 96% O."]}, "run_times": {"this_property": ["r²SCAN DFPT Γ-point phonons, permittivity and Born charges with their ground state (40 atoms, 3×3×3 k-mesh, further k-points of its own for the field's response): 6.5 min on 16 vCPUs (AMD EPYC)."]}}